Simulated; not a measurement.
{"series": "Adsorption of trimethylsilyl compounds, Me3SiX, on 4H-SiC(0001), with one OH on each top Si atom", "what_changes": "the group X", "about": "These values are gathered from the members' own records, and the series may have further members that aren't given here. A pair of members is compared in the methods that have both. The methods disagree on it if two put it in opposite orders, each by more than any stated margin, and it's otherwise too close to tell if one is within that margin. Signs are counted likewise. A percentage is null where the mean size is within the margin. Agreement between methods doesn't show that they're right.", "quantities": [{"quantity": "adsorption energy, in eV", "methods_and_checks": ["Plane-wave PAW DFT, with one adsorbate in a periodic slab's cell. A learned potential proposed the poses, r²SCAN+rVV10 relaxed the best, and the other functionals took its lowest structure, which they relaxed again on metals and left as it was elsewhere, so another form may be lower in them. Each value is for the lowest structure found in which the adsorbate stays whole, counted from the clean slab and the free adsorbate, and is negative for binding. A member that reacted in every start, or in effect in its lowest structure, is missing. Reactions weren't searched for and no barrier was calculated, so a member with no remark on a lower product may be only metastable too. Members can also differ in their cell, as each one's coverage shows, and unlike surfaces in their slab's thickness and in how fully they're ended."], "members": [{"member": "SiHMe3", "note": "1.0 per nm²; no bond to the surface; its class is unchecked against measurements", "r²SCAN+rVV10": -0.34, "rev-vdW-DF2": -0.3, "RPBE-D3": -0.36, "HSE06-D3": -0.39, "ωB97M-V": -0.38}, {"member": "SiMe4", "note": "1.0 per nm²; no bond to the surface; its class is unchecked against measurements", "r²SCAN+rVV10": -0.35, "rev-vdW-DF2": -0.31, "RPBE-D3": -0.37, "HSE06-D3": -0.4, "ωB97M-V": -0.39}, {"member": "SiMe3Cl", "note": "1.0 per nm²; no bond to the surface; its class is unchecked against measurements", "r²SCAN+rVV10": -0.4, "rev-vdW-DF2": -0.35, "RPBE-D3": -0.39, "HSE06-D3": -0.44, "ωB97M-V": -0.44}, {"member": "SiMe3(OMe)", "note": "1.0 per nm²; hydrogen-bonded; its class is unchecked against measurements", "r²SCAN+rVV10": -0.55, "rev-vdW-DF2": -0.47, "RPBE-D3": -0.47, "HSE06-D3": -0.55, "ωB97M-V": -0.59}, {"member": "SiMe3(OEt)", "note": "1.0 per nm²; hydrogen-bonded; its class is unchecked against measurements", "r²SCAN+rVV10": -0.59, "rev-vdW-DF2": -0.51, "RPBE-D3": -0.52, "HSE06-D3": -0.6, "ωB97M-V": -0.64}, {"member": "SiMe3(NMe2)", "note": "1.0 per nm²; hydrogen-bonded; its class is unchecked against measurements", "r²SCAN+rVV10": -0.64, "rev-vdW-DF2": -0.55, "RPBE-D3": -0.57, "HSE06-D3": -0.63, "ωB97M-V": -0.69}, {"member": "SiMe3(NEt2)", "note": "1.0 per nm²; no bond to the surface; its class is unchecked against measurements", "r²SCAN+rVV10": -0.61, "rev-vdW-DF2": -0.51, "RPBE-D3": -0.57, "HSE06-D3": -0.63, "ωB97M-V": -0.68}, {"member": "SiMe3(NC4H8)", "note": "1.0 per nm²; hydrogen-bonded; its class is unchecked against measurements", "r²SCAN+rVV10": -0.68, "rev-vdW-DF2": -0.59, "RPBE-D3": -0.62, "HSE06-D3": -0.69, "ωB97M-V": -0.76}, {"member": "SiMe3(NHSiMe3)", "note": "0.6 per nm²; no bond to the surface; its class is unchecked against measurements", "r²SCAN+rVV10": -0.57, "rev-vdW-DF2": -0.5, "RPBE-D3": -0.59, "HSE06-D3": -0.63, "ωB97M-V": -0.63}], "agreement": {"margin": 0.05, "all methods": {"on_each_member's_sign": {"agree": 9, "disagree": 0}, "on_each_pair's_order": {"agree": 21, "disagree": 0, "too_close_to_tell": 15}}, "rev-vdW-DF2 against r²SCAN+rVV10": {"on_each_member's_sign": {"agree": 9, "disagree": 0}, "on_each_pair's_order": {"agree": 23, "disagree": 0, "too_close_to_tell": 13}, "mean_difference": 0.0711, "mean_absolute_difference_as_percent_of_the_mean_size": 13.5, "mean_absolute_difference_in_changes_between_members_as_percent_of_their_mean_size": 17.8}, "RPBE-D3 against r²SCAN+rVV10": {"on_each_member's_sign": {"agree": 9, "disagree": 0}, "on_each_pair's_order": {"agree": 22, "disagree": 0, "too_close_to_tell": 14}, "mean_difference": 0.03, "mean_absolute_difference_as_percent_of_the_mean_size": 8.2, "mean_absolute_difference_in_changes_between_members_as_percent_of_their_mean_size": 33.5}, "HSE06-D3 against r²SCAN+rVV10": {"on_each_member's_sign": {"agree": 9, "disagree": 0}, "on_each_pair's_order": {"agree": 24, "disagree": 0, "too_close_to_tell": 12}, "mean_difference": -0.0256, "mean_absolute_difference_as_percent_of_the_mean_size": 5.3, "mean_absolute_difference_in_changes_between_members_as_percent_of_their_mean_size": 20.1}, "ωB97M-V against r²SCAN+rVV10": {"on_each_member's_sign": {"agree": 9, "disagree": 0}, "on_each_pair's_order": {"agree": 26, "disagree": 0, "too_close_to_tell": 10}, "mean_difference": -0.0522, "mean_absolute_difference_as_percent_of_the_mean_size": 9.9, "mean_absolute_difference_in_changes_between_members_as_percent_of_their_mean_size": 11.2}}}]}